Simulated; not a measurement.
{"material": "Pnma YCuS₂(001) on P3₁21 Te(10-10)", "family": "junctions of semiconductors and insulators", "design": {"substrate": "Te", "film": "YCuS2", "fit": 1}, "method": "One abrupt interface between two stoichiometric slabs in vacuum, at 0 K, with the film strained to the substrate. Indices are on the axes of each space group's standard setting. Each crystal was relaxed beforehand in r²SCAN+rVV10 in VASP. The learned potential PET-MAD ranked its faces and endings, and with D3 chose the arrangement, and but for magnetic metals and some other magnets set the film's thinning and inner displacements and each slab's far face, which DFT holds as they are. r²SCAN+rVV10 in our DFT code (PAW, 480 eV, dipole correction) relaxed up to 6 Å on each side of the interface, and the same atoms of each slab alone, for up to three pairs of endings. The values are those of the pair with the highest work of separation less the cost of its two cuts, which is the potential's less what the bare slabs gain in DFT. Band edges are those of the unstrained bulk crystals in HSE06, plus any spin–orbit shift from r²SCAN in VASP, lined up by the atoms' potentials in each slab's middle, and followed to the interface along any field there.", "check_against_measurements": {"summary": "The valence offsets were compared with published measurements on 103 pairs, whatever face was measured, and the conduction offsets on 40, many of them derived from measured gaps. They were 0.91 and 0.93 eV off (root mean square). Half of the valence offsets were within 0.38 eV, but 19 missed by over 1 eV, and the worst by 3.9 eV. Sorted afterwards, those with a face that is said to be made neutral by a partly filled plane, or with a warning of a field, did no better than predicting no change, and those with a gap of over 6 eV were about 1.2 eV off. The work and the dipole are unchecked. About a fifth of the library was added after this comparison: most of its magnets, ordered alloys and semimetals, every crystal of over 24 atoms, and those with Pr, Nd or a noble gas.", "properties": {"valence offset": {"bar": "missed, with a mean error in a change of 0.92 eV, against a bar of 0.35 and 1.76 for predicting no change", "least_change_taken_as_resolved": "0.95 eV"}, "conduction offset": {"bar": "missed, with a mean error in a change of 0.70 eV, against a bar of 0.35 and 1.42 for predicting no change", "least_change_taken_as_resolved": "0.95 eV"}}}, "warnings": ["Nothing tests how far the two crystals would react in time, or whether this interface could be grown. Other faces, endings or oxygen contents can give very different values."], "caution": "Some of these results are doubtful; see the notes after them.", "substrate": {"formula": "Te", "space_group": "P3_121", "lattice_lengths_A": [4.467, 4.467, 5.95], "face": "(10-10)", "cells_in_the_ending": 1, "outer_planes_before_relaxing": "Te, Te at 1.0 Å, Te at 2.1 Å", "hse06_gap_eV": 0.41, "r2scan_rvv10_gap_without_spin_orbit_coupling_eV": 0.34, "spin_orbit_coupling_included": true, "bare_ionisation_energy_eV": 4.7, "bare_electron_affinity_eV": 4.29}, "film": {"formula": "YCuS2", "space_group": "Pnma", "lattice_lengths_A": [13.398, 3.93, 6.229], "face": "(001)", "cells_in_the_ending": 1, "outer_planes_before_relaxing": "Cu, S₂ at 0.8 Å, Y₂ at 2.3 Å (the cut goes through a plane of S₄, and leaves it partly filled, with S₂)", "on_the_relaxed_bare_face": "each element's outermost atom lies at a depth of 0.0 Å for Cu, 0.3 Å for S and 1.8 Å for Y", "note": "The lattice lengths are the unstrained crystal's, and the bare levels the strained film's.", "hse06_gap_eV": 2.65, "r2scan_rvv10_gap_without_spin_orbit_coupling_eV": 1.89, "spin_orbit_coupling_included": true, "bare_ionisation_energy_eV": 6.17, "bare_electron_affinity_eV": 3.52}, "fit": "3 cells of YCuS₂(001) on 6 of Te(10-10), with [010] along [0001], in 159.5 Å² and 252 atoms; the film is strained by +0.9% and +0.0% in the plane and −0.3% along its normal", "values": {"valence_offset_eV": -1.08, "conduction_offset_eV": 1.16, "work_of_separation_J_per_m2": 0.27, "shortest_distance_across_A": 2.57, "interface_dipole_eV": 0.38, "alignment": "straddling (type I), with the lower conduction edge in Te and the higher valence edge in Te"}, "standard_errors": {}, "definitions": {"valence_offset_eV": "The film's valence edge less the substrate's.", "conduction_offset_eV": "The film's conduction edge less the substrate's.", "work_of_separation_J_per_m2": "The energy to part the interface into two relaxed slabs, with the film still strained.", "shortest_distance_across_A": "The shortest distance between an atom of the substrate and one of the film.", "interface_dipole_eV": "How far joining raises the film's levels against the substrate's, from where a common vacuum level puts them."}, "search": ["the learned potential PET-MAD, with D3's dispersion, relaxed 32 placings, and has a work of separation of 0.31 J/m² for this one", "Te ends, before relaxing and in one cell of its face, in Te, Te at 1.0 Å, Te at 2.1 Å", "YCuS₂ ends, before relaxing and in one cell of its face, in Cu, S₂ at 0.8 Å, Y₂ at 2.3 Å (the cut goes through a plane of S₄, and leaves it partly filled, with S₂)"], "other_endings": [], "bonding": "shortest distance across 2.57 Å (Cu–Te, the film's atom first); contacts within 1.17 times their covalent radii and 0.7 Å of both atoms' shortest: Cu–Te 1.9 per nm² at 2.57–2.71 Å", "structure": {"cell_A": [[0.0, 11.901, 0.0], [-13.4, 0.0, 0.0], [0.0, 0.0, 57.6]], "symbols": "Te Te Te Te Te Te Te Te Te Te Te Te Te Te Te Te Te Te Te Te Te Te Te Te Te Te Te Te Te Te Te Te Te Te Te Te Te Te Te Te Te Te Te Te Te Te Te Te Te Te Te Te Te Te Te Te Te Te Te Te Te Te Te Te Te Te Te Te Te Te Te Te Te Te Te Te Te Te Te Te Te Te Te Te Te Te Te Te Te Te Te Te Te Te Te Te Te Te Te Te Te Te Te Te Te Te Te Te Cu S S Y Y Cu S S S S Cu Y Y Cu S S S S Cu Y Y Cu S S S S Cu Y Y Cu S S S S Cu Y Y Cu S S S S Cu Y Y S S Cu Cu S S Y Y Cu S S S S Cu Y Y Cu S S S S Cu Y Y Cu S S S S Cu Y Y Cu S S S S Cu Y Y Cu S S S S Cu Y Y S S Cu Cu S S Y Y Cu S S S S Cu Y Y Cu S S S S Cu Y Y Cu S S S S Cu Y Y Cu S S S S Cu Y Y Cu S S S S Cu Y Y S S Cu", "substrate_atoms": 108, "positions_from_the_learned_potential_A": [[-6.18, 11.79, 7.2], [-7.86, 1.9, 8.11], [-6.12, 3.88, 9.22], [-8.36, 11.89, 11.12], [-5.65, 1.98, 12.13], [-8.34, 3.97, 13.16], [-6.11, 0.0, 14.98], [-7.88, 1.98, 16.0], [-6.11, 3.97, 17.03], [-8.34, 0.0, 18.84], [-5.65, 1.98, 19.87], [-8.34, 3.97, 20.9], [-6.11, 0.0, 22.71], [-7.88, 1.98, 23.74], [-6.1, 3.97, 24.76], [-8.43, 0.16, 26.64], [-5.57, 2.04, 27.75], [-8.29, 4.26, 28.56], [-6.18, 5.84, 7.2], [-7.86, 7.85, 8.11], [-6.12, 9.83, 9.22], [-8.36, 5.94, 11.12], [-5.65, 7.93, 12.13], [-8.34, 9.92, 13.16], [-6.11, 5.95, 14.98], [-7.88, 7.93, 16.0], [-6.11, 9.92, 17.03], [-8.34, 5.95, 18.84], [-5.65, 7.93, 19.87], [-8.34, 9.92, 20.9], [-6.11, 5.95, 22.71], [-7.88, 7.93, 23.74], [-6.13, 9.94, 24.76], [-8.37, 6.05, 26.42], [-5.59, 7.96, 27.74], [-8.39, 9.8, 28.35], [-1.72, 11.79, 7.2], [-3.4, 1.9, 8.11], [-1.65, 3.88, 9.22], [-3.89, 11.89, 11.12], [-1.18, 1.98, 12.13], [-3.87, 3.97, 13.16], [-1.64, 0.0, 14.98], [-3.42, 1.98, 16.0], [-1.64, 3.97, 17.03], [-3.87, 0.0, 18.84], [-1.18, 1.98, 19.87], [-3.87, 3.97, 20.9], [-1.64, 0.0, 22.71], [-3.42, 1.98, 23.74], [-1.65, 3.96, 24.74], [-3.85, 0.06, 26.69], [-1.2, 2.07, 27.88], [-3.94, 4.04, 28.77], [-1.72, 5.84, 7.2], [-3.4, 7.85, 8.11], [-1.65, 9.83, 9.22], [-3.89, 5.94, 11.12], [-1.18, 7.93, 12.13], [-3.87, 9.92, 13.16], [-1.64, 5.95, 14.98], [-3.42, 7.93, 16.0], [-1.64, 9.92, 17.03], [-3.87, 5.95, 18.84], [-1.18, 7.93, 19.87], [-3.87, 9.92, 20.9], [-1.64, 5.95, 22.71], [-3.42, 7.93, 23.74], [-1.65, 9.93, 24.75], [-3.82, 5.98, 26.72], [-1.23, 8.02, 27.85], [-4.02, 10.01, 28.74], [-10.65, 11.79, 7.2], [-12.33, 1.9, 8.11], [-10.58, 3.88, 9.22], [-12.83, 11.89, 11.12], [-10.12, 1.98, 12.13], [-12.81, 3.97, 13.16], [-10.57, 0.0, 14.98], [-12.35, 1.98, 16.0], [-10.57, 3.97, 17.03], [-12.81, 0.0, 18.84], [-10.12, 1.98, 19.87], [-12.81, 3.97, 20.9], [-10.57, 0.0, 22.71], [-12.35, 1.98, 23.74], [-10.62, 3.97, 24.76], [-12.84, 0.08, 26.82], [-10.05, 2.1, 27.98], [-12.94, 4.12, 28.79], [-10.65, 5.84, 7.2], [-12.33, 7.85, 8.11], [-10.58, 9.83, 9.22], [-12.83, 5.94, 11.12], [-10.12, 7.93, 12.13], [-12.81, 9.92, 13.16], [-10.57, 5.95, 14.98], [-12.35, 7.93, 16.0], [-10.57, 9.92, 17.03], [-12.81, 5.95, 18.84], [-10.12, 7.93, 19.87], [-12.81, 9.92, 20.9], [-10.57, 5.95, 22.71], [-12.35, 7.93, 23.74], [-10.6, 9.93, 24.76], [-12.96, 6.01, 26.71], [-10.26, 7.9, 27.45], [-12.84, 9.95, 28.79], [-2.58, 9.66, 50.4], [-3.71, 7.68, 50.01], [-0.4, 9.66, 50.09], [-4.68, 9.66, 48.34], [-1.16, 7.68, 48.6], [-10.33, 7.67, 47.28], [-5.82, 7.68, 47.0], [-2.51, 9.66, 46.89], [-9.26, 9.66, 46.9], [-12.52, 7.68, 46.83], [-3.68, 7.68, 46.1], [-7.99, 7.67, 45.36], [-11.61, 9.66, 45.28], [-2.51, 9.66, 44.55], [-7.08, 9.65, 43.84], [-10.32, 7.68, 43.79], [-3.62, 7.68, 43.76], [-0.38, 9.65, 43.71], [-9.2, 9.66, 42.99], [-4.9, 9.67, 42.25], [-1.31, 7.67, 42.19], [-10.4, 7.7, 41.46], [-5.82, 7.69, 40.73], [-2.59, 9.66, 40.68], [-9.28, 9.67, 40.65], [-12.52, 7.7, 40.6], [-3.71, 7.69, 39.88], [-8.01, 7.67, 39.14], [-11.6, 9.68, 39.09], [-2.5, 9.65, 38.35], [-7.08, 9.65, 37.63], [-10.32, 7.68, 37.58], [-3.62, 7.68, 37.55], [-0.38, 9.65, 37.5], [-9.21, 9.66, 36.79], [-4.91, 9.67, 36.06], [-1.29, 7.67, 35.96], [-10.45, 7.71, 35.25], [-5.82, 7.67, 34.55], [-2.57, 9.66, 34.43], [-9.24, 9.67, 34.46], [-12.55, 7.69, 34.27], [-3.64, 7.67, 34.07], [-7.9, 7.67, 32.83], [-11.35, 9.65, 32.92], [-6.96, 9.67, 31.47], [-10.28, 7.66, 31.31], [-9.13, 9.72, 30.79], [-2.58, 1.72, 50.4], [-3.71, 11.64, 50.01], [-0.4, 1.73, 50.09], [-4.68, 1.73, 48.34], [-1.16, 11.64, 48.6], [-10.33, 11.64, 47.28], [-5.82, 11.64, 47.0], [-2.51, 1.72, 46.89], [-9.26, 1.72, 46.9], [-12.52, 11.64, 46.83], [-3.68, 11.65, 46.1], [-7.99, 11.64, 45.36], [-11.61, 1.73, 45.28], [-2.51, 1.73, 44.55], [-7.08, 1.72, 43.84], [-10.32, 11.65, 43.79], [-3.62, 11.64, 43.76], [-0.38, 1.72, 43.71], [-9.2, 1.73, 42.99], [-4.9, 1.74, 42.25], [-1.31, 11.64, 42.19], [-10.4, 11.66, 41.46], [-5.82, 11.66, 40.73], [-2.59, 1.73, 40.68], [-9.28, 1.73, 40.65], [-12.52, 11.66, 40.6], [-3.71, 11.66, 39.88], [-8.01, 11.64, 39.14], [-11.6, 1.74, 39.09], [-2.5, 1.72, 38.35], [-7.08, 1.72, 37.63], [-10.32, 11.65, 37.58], [-3.62, 11.64, 37.55], [-0.38, 1.72, 37.5], [-9.22, 1.73, 36.8], [-4.9, 1.73, 36.07], [-1.28, 11.63, 35.96], [-10.44, 11.64, 35.25], [-5.83, 11.66, 34.53], [-2.57, 1.72, 34.43], [-9.22, 1.73, 34.48], [-12.54, 11.62, 34.29], [-3.64, 11.64, 34.06], [-7.9, 11.69, 32.78], [-11.36, 1.72, 32.98], [-7.17, 1.75, 31.22], [-10.35, 11.64, 31.35], [-9.35, 1.74, 30.55], [-2.58, 5.69, 50.4], [-3.71, 3.71, 50.01], [-0.4, 5.69, 50.09], [-4.68, 5.69, 48.34], [-1.16, 3.71, 48.6], [-10.33, 3.71, 47.28], [-5.82, 3.71, 47.0], [-2.51, 5.69, 46.89], [-9.26, 5.69, 46.9], [-12.52, 3.71, 46.83], [-3.68, 3.71, 46.1], [-7.99, 3.7, 45.36], [-11.61, 5.69, 45.28], [-2.51, 5.69, 44.55], [-7.08, 5.68, 43.84], [-10.32, 3.71, 43.79], [-3.62, 3.71, 43.76], [-0.38, 5.68, 43.71], [-9.2, 5.69, 42.99], [-4.9, 5.71, 42.25], [-1.31, 3.7, 42.19], [-10.4, 3.73, 41.46], [-5.82, 3.73, 40.73], [-2.59, 5.7, 40.68], [-9.28, 5.7, 40.65], [-12.52, 3.73, 40.6], [-3.71, 3.72, 39.88], [-8.01, 3.71, 39.14], [-11.6, 5.71, 39.09], [-2.5, 5.69, 38.35], [-7.08, 5.68, 37.63], [-10.32, 3.71, 37.58], [-3.62, 3.71, 37.55], [-0.38, 5.68, 37.5], [-9.22, 5.7, 36.8], [-4.9, 5.69, 36.07], [-1.29, 3.7, 35.96], [-10.42, 3.72, 35.25], [-5.82, 3.7, 34.51], [-2.57, 5.69, 34.43], [-9.24, 5.7, 34.48], [-12.53, 3.71, 34.31], [-3.63, 3.71, 34.04], [-7.89, 3.69, 32.79], [-11.36, 5.71, 32.96], [-6.99, 5.7, 31.39], [-10.38, 3.72, 31.43], [-9.15, 5.62, 30.71]], "relaxed_positions_A": [[-6.18, 11.79, 7.2], [-7.86, 1.9, 8.11], [-6.12, 3.88, 9.22], [-8.36, 11.89, 11.12], [-5.65, 1.98, 12.13], [-8.34, 3.97, 13.16], [-6.11, 0.0, 14.98], [-7.88, 1.98, 16.0], [-6.11, 3.97, 17.03], [-8.34, 0.0, 18.84], [-5.65, 1.98, 19.87], [-8.34, 3.97, 20.9], [-6.11, 0.0, 22.71], [-7.88, 1.98, 23.74], [-6.09, 3.96, 24.76], [-8.41, 0.13, 26.6], [-5.59, 2.03, 27.71], [-8.3, 4.24, 28.57], [-6.18, 5.84, 7.2], [-7.86, 7.85, 8.11], [-6.12, 9.83, 9.22], [-8.36, 5.94, 11.12], [-5.65, 7.93, 12.13], [-8.34, 9.92, 13.16], [-6.11, 5.95, 14.98], [-7.88, 7.93, 16.0], [-6.11, 9.92, 17.03], [-8.34, 5.95, 18.84], [-5.65, 7.93, 19.87], [-8.34, 9.92, 20.9], [-6.11, 5.95, 22.71], [-7.88, 7.93, 23.74], [-6.13, 9.93, 24.76], [-8.32, 6.02, 26.41], [-5.61, 7.96, 27.7], [-8.38, 9.82, 28.36], [-1.72, 11.79, 7.2], [-3.4, 1.9, 8.11], [-1.65, 3.88, 9.22], [-3.89, 11.89, 11.12], [-1.18, 1.98, 12.13], [-3.87, 3.97, 13.16], [-1.64, 0.0, 14.98], [-3.42, 1.98, 16.0], [-1.64, 3.97, 17.03], [-3.87, 0.0, 18.84], [-1.18, 1.98, 19.87], [-3.87, 3.97, 20.9], [-1.64, 0.0, 22.71], [-3.42, 1.98, 23.74], [-1.66, 3.97, 24.75], [-3.86, 0.05, 26.66], [-1.21, 2.04, 27.82], [-3.94, 4.03, 28.72], [-1.72, 5.84, 7.2], [-3.4, 7.85, 8.11], [-1.65, 9.83, 9.22], [-3.89, 5.94, 11.12], [-1.18, 7.93, 12.13], [-3.87, 9.92, 13.16], [-1.64, 5.95, 14.98], [-3.42, 7.93, 16.0], [-1.64, 9.92, 17.03], [-3.87, 5.95, 18.84], [-1.18, 7.93, 19.87], [-3.87, 9.92, 20.9], [-1.64, 5.95, 22.71], [-3.42, 7.93, 23.74], [-1.66, 9.93, 24.76], [-3.84, 5.98, 26.7], [-1.24, 8.0, 27.8], [-4.0, 10.0, 28.7], [-10.65, 11.79, 7.2], [-12.33, 1.9, 8.11], [-10.58, 3.88, 9.22], [-12.83, 11.89, 11.12], [-10.12, 1.98, 12.13], [-12.81, 3.97, 13.16], [-10.57, 0.0, 14.98], [-12.35, 1.98, 16.0], [-10.57, 3.97, 17.03], [-12.81, 0.0, 18.84], [-10.12, 1.98, 19.87], [-12.81, 3.97, 20.9], [-10.57, 0.0, 22.71], [-12.35, 1.98, 23.74], [-10.6, 3.97, 24.75], [-12.84, 0.05, 26.81], [-10.03, 2.08, 27.93], [-12.92, 4.09, 28.74], [-10.65, 5.84, 7.2], [-12.33, 7.85, 8.11], [-10.58, 9.83, 9.22], [-12.83, 5.94, 11.12], [-10.12, 7.93, 12.13], [-12.81, 9.92, 13.16], [-10.57, 5.95, 14.98], [-12.35, 7.93, 16.0], [-10.57, 9.92, 17.03], [-12.81, 5.95, 18.84], [-10.12, 7.93, 19.87], [-12.81, 9.92, 20.9], [-10.57, 5.95, 22.71], [-12.35, 7.93, 23.74], [-10.6, 9.93, 24.76], [-12.92, 6.0, 26.69], [-10.19, 7.88, 27.43], [-12.84, 9.93, 28.76], [-2.58, 9.66, 50.4], [-3.71, 7.68, 50.01], [-0.4, 9.66, 50.09], [-4.68, 9.66, 48.34], [-1.16, 7.68, 48.59], [-10.33, 7.68, 47.28], [-5.82, 7.68, 46.99], [-2.51, 9.66, 46.88], [-9.26, 9.66, 46.9], [-12.52, 7.68, 46.83], [-3.68, 7.68, 46.09], [-7.99, 7.67, 45.36], [-11.61, 9.66, 45.28], [-2.51, 9.66, 44.55], [-7.08, 9.65, 43.84], [-10.32, 7.68, 43.79], [-3.62, 7.68, 43.75], [-0.38, 9.65, 43.71], [-9.2, 9.66, 42.98], [-4.9, 9.67, 42.25], [-1.31, 7.67, 42.19], [-10.4, 7.7, 41.46], [-5.83, 7.7, 40.73], [-2.59, 9.67, 40.68], [-9.29, 9.67, 40.65], [-12.52, 7.7, 40.6], [-3.71, 7.69, 39.88], [-8.01, 7.67, 39.14], [-11.6, 9.68, 39.09], [-2.51, 9.66, 38.35], [-7.08, 9.65, 37.63], [-10.32, 7.68, 37.58], [-3.62, 7.68, 37.54], [-0.38, 9.65, 37.5], [-9.21, 9.66, 36.79], [-4.91, 9.66, 36.04], [-1.3, 7.67, 35.97], [-10.42, 7.7, 35.25], [-5.83, 7.67, 34.54], [-2.58, 9.66, 34.41], [-9.23, 9.67, 34.47], [-12.53, 7.69, 34.3], [-3.63, 7.67, 34.07], [-7.9, 7.67, 32.81], [-11.36, 9.66, 32.94], [-6.99, 9.67, 31.43], [-10.31, 7.67, 31.3], [-9.19, 9.7, 30.79], [-2.58, 1.72, 50.4], [-3.71, 11.64, 50.01], [-0.4, 1.73, 50.09], [-4.68, 1.73, 48.34], [-1.16, 11.64, 48.59], [-10.33, 11.64, 47.28], [-5.82, 11.64, 46.99], [-2.51, 1.73, 46.88], [-9.26, 1.72, 46.9], [-12.52, 11.65, 46.83], [-3.68, 11.65, 46.09], [-7.99, 11.64, 45.36], [-11.61, 1.73, 45.28], [-2.51, 1.73, 44.55], [-7.08, 1.72, 43.84], [-10.32, 11.65, 43.79], [-3.62, 11.64, 43.75], [-0.38, 1.72, 43.71], [-9.2, 1.73, 42.98], [-4.9, 1.74, 42.25], [-1.31, 11.64, 42.19], [-10.4, 11.66, 41.46], [-5.83, 11.66, 40.73], [-2.59, 1.73, 40.68], [-9.29, 1.73, 40.65], [-12.52, 11.66, 40.6], [-3.71, 11.66, 39.88], [-8.01, 11.64, 39.14], [-11.6, 1.74, 39.09], [-2.51, 1.72, 38.35], [-7.08, 1.72, 37.63], [-10.32, 11.65, 37.58], [-3.62, 11.64, 37.54], [-0.38, 1.72, 37.5], [-9.22, 1.73, 36.8], [-4.91, 1.73, 36.05], [-1.3, 11.64, 35.97], [-10.4, 11.63, 35.25], [-5.83, 11.66, 34.51], [-2.57, 1.72, 34.41], [-9.21, 1.73, 34.47], [-12.53, 11.62, 34.32], [-3.63, 11.64, 34.07], [-7.91, 11.69, 32.77], [-11.37, 1.72, 32.99], [-7.18, 1.74, 31.19], [-10.37, 11.65, 31.35], [-9.36, 1.74, 30.52], [-2.58, 5.69, 50.4], [-3.71, 3.71, 50.01], [-0.4, 5.69, 50.09], [-4.68, 5.69, 48.34], [-1.16, 3.71, 48.59], [-10.33, 3.71, 47.28], [-5.82, 3.71, 46.99], [-2.51, 5.69, 46.88], [-9.26, 5.69, 46.9], [-12.52, 3.71, 46.83], [-3.68, 3.71, 46.09], [-7.99, 3.7, 45.36], [-11.61, 5.69, 45.28], [-2.51, 5.69, 44.55], [-7.08, 5.69, 43.84], [-10.32, 3.71, 43.79], [-3.62, 3.71, 43.75], [-0.38, 5.69, 43.71], [-9.2, 5.69, 42.98], [-4.9, 5.71, 42.25], [-1.31, 3.7, 42.19], [-10.4, 3.73, 41.46], [-5.83, 3.73, 40.73], [-2.59, 5.7, 40.68], [-9.29, 5.7, 40.65], [-12.52, 3.73, 40.6], [-3.71, 3.73, 39.88], [-8.01, 3.71, 39.14], [-11.6, 5.71, 39.09], [-2.51, 5.69, 38.35], [-7.08, 5.69, 37.63], [-10.32, 3.71, 37.58], [-3.62, 3.71, 37.54], [-0.38, 5.69, 37.5], [-9.22, 5.7, 36.8], [-4.91, 5.69, 36.05], [-1.3, 3.7, 35.97], [-10.4, 3.72, 35.26], [-5.83, 3.7, 34.51], [-2.57, 5.69, 34.41], [-9.22, 5.7, 34.47], [-12.52, 3.72, 34.33], [-3.62, 3.71, 34.06], [-7.91, 3.69, 32.77], [-11.36, 5.7, 32.97], [-7.01, 5.71, 31.35], [-10.39, 3.71, 31.42], [-9.19, 5.65, 30.71]], "largest_force_eV_per_A": 0.043}, "notes_on_the_results": {"warnings": ["YCuS₂'s bare levels, and so the dipole, are those of its partly filled plane, and may be far from a real surface's. So may the line-up, where the crystals hardly bond."]}, "run_times": ["structure search with the learned potential PET-MAD and D3 (252 atoms): 417 s on 16 vCPUs (AMD EPYC).", "r²SCAN+rVV10 potentials and edges of a bulk crystal in our DFT code, 2 runs (3 to 16 atoms): 4 to 5 s each on 16 vCPUs (AMD EPYC).", "HSE06 band edges of a bulk crystal in our DFT code, 2 runs (3 to 16 atoms): 7 to 10 s each on 16 vCPUs (AMD EPYC).", "r²SCAN+rVV10 relaxation of a slab in our DFT code (252 atoms): 633 s on 60 vCPUs (Intel Xeon).", "r²SCAN+rVV10 single point of a slab in our DFT code (252 atoms): 397 s on 60 vCPUs (Intel Xeon).", "r²SCAN+rVV10 relaxation of a slab in our DFT code, 2 runs (108 to 144 atoms): 128 to 296 s each on 16 vCPUs (AMD EPYC, Intel Xeon).", "r²SCAN+rVV10 single point of a slab in our DFT code, 2 runs (108 to 144 atoms): 113 to 131 s each on 16 vCPUs (Intel Xeon).", "r²SCAN+rVV10 relaxation of a slab in our DFT code, with no result as it stopped with an error, 2 runs: 297 to 321 s each on 16 vCPUs (Intel Xeon).", "r²SCAN+rVV10 single point of a slab in our DFT code, with no result as it stopped with an error, 2 runs: 391 to 496 s each on 16 vCPUs (Intel Xeon)."]}